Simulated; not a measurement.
{"title": "H dissolved in Pt, between its sites and at its vacancies", "series": ["H in elemental metals, at vacancies", "H in elemental metals, between the sites", "Light impurities in Pt, at vacancies", "Light impurities in Pt, between the sites"], "method": "Plane-wave PAW DFT in VASP 6.6.1, in a neutral periodic cell of the ideal crystal, of fixed size, with no spin–orbit coupling. The supercells have no spin, though PBEsol tested the guest's main structures for a moment. The learned potentials PET-OMat-S 1.0 and PET-MAD-S 1.6 proposed structures and shaped the optimiser's steps, and give none of the values. r²SCAN relaxed them with quicker settings: a coarse 2×2×2 k-mesh, a smearing of 0.2 eV, a cutoff of 400 eV, and softer PAW datasets, some with fewer semicore shells. Those also gave the guest's force constants, by central differences with the host held still. Its final energies are single points at 500 eV, with the recommended or harder datasets, on a 5×5×5 mesh in the coarse mesh's density (Harris's energy), extrapolated from a smearing of 0.1 eV to none. For those each structure was given any symmetry that it had within 0.1 Å, and stretched to those datasets' lattice, which was relaxed at 800 eV. r²SCAN+rVV10, PBEsol and RPBE gave single points at those structures on the coarse mesh, stretched to each one's own lattice (for r²SCAN+rVV10 only to first order, by the pressure), and take r²SCAN's correction for the mesh and its force constants. Each relaxed its own gases and elements.", "search": "Each potential relaxed the guest from starts all over the crystal and within 2.8 Å of each vacancy, and shook the lowest forms. r²SCAN screened the unlike low ones by single points, and relaxed the likeliest. A lower form can be missed, and the guest meets no other defect or guest. Twenty random cases were searched again, harder and from another seed but with the same potentials. They gave no lower interstitial, and one trap that was 0.04 eV lower. ", "definitions": "A solution energy is that of putting one guest atom in the crystal, in the lowest form found, and is positive where that costs energy. It's static unless it has the zero-point energies, of the guest and the gas alone. At a vacancy the guest may take the empty site or lie beside it, and the removed atom joins the host. A binding energy is that gained when an interstitial guest meets a vacancy that is already there. A solubility is the guests per host atom in equilibrium with 1 bar of each named gas, for an ideal gas and guests that don't meet. Above about −2 it only says how far the guest's activity must fall for the solution to be dilute, and any compound that the guest forms with the host would cap it. Values at a temperature count the guest's own harmonic vibrations and its equivalent places, but not the host's vibrations, expansion, melting or changes of phase, which can be worth a decade or two. A relaxation volume is the defect's swelling of the crystal at a fixed shape: the rise in the cell's pressure times its volume, over the bulk modulus for an even scaling of the perfect crystal. A free crystal's can differ much where the crystal is anisotropic or its atoms shift under pressure, and a small one even in sign. The strain energy is roughly what the even swelling would release, and hasn't been taken off.", "known_errors": "The main method was set against measurements of hydrogen in metals: 12 heats of solution were off by 24% on average (0.11 eV, at worst 0.29, and 4 too high), and their changes between hosts by 29%, with the right sign in 52 of the 53 large ones; 4 solubilities were off by 0.6 decades on average (at worst 0.8, and 1 too high); 6 vacancies' binding or dissociation energies were off by 10% on average (0.07 eV, at worst 0.13, and 4 too high), and their changes between hosts by 17%, with the right sign in 13 of the 13 large ones. That met our marks for the heats of solution, solubilities and vacancies' binding or dissociation energies. Any other quantity here is unchecked. In tests, a still finer mesh moved solution and binding energies by up to 0.07 eV (6%) in eight cases, harder datasets at 600 eV by up to 0.04 eV (1%) in six, and a self-consistent density moved five solution energies by up to 0.03 eV (1%). Seventeen metals' vacancies were within 3% of a second program's. The fine mesh's own correction can be 0.6 eV (20 to 60%), so the other methods, which borrow it, aren't wholly independent. The cell's size wasn't tested. Relaxation volumes come from the coarse mesh, and were up to 12% off for five interstitials, and probably about 20% for copper's vacancy, though one doubtful test gave 50%.", "doubts": ["In tests with spin in another program, r²SCAN gave this crystal moments, alone or around a vacancy, which are probably an error of that functional. These runs leave them out."], "host": {"name": "Pt", "structure": "face-centred cubic", "space_group": "Fm-3m (225)", "r²SCAN lattice constants, Å": [3.944, 3.944, 3.944], "r²SCAN bulk modulus, under a uniform stretch with no relaxation, GPa": 271, "supercell": "108 sites, about 12 Å or more from their images"}, "forms": {"as an interstitial": {"solution energy, eV": {"from H₂ gas": {"static": {"r²SCAN": 0.52, "r²SCAN+rVV10": 0.53, "PBEsol": 0.46, "RPBE": 0.63}, "with zero-point energies": {"r²SCAN": 0.57, "r²SCAN+rVV10": 0.57, "PBEsol": 0.48, "RPBE": 0.68}}}, "agreement": "r²SCAN, r²SCAN+rVV10, PBEsol and RPBE put the static solution energy from H₂ gas from 0.46 to 0.63 eV, a spread of 33% of r²SCAN's value.", "log₁₀ of the solubility in this form": {"under H₂": {"100 °C": {"r²SCAN": -9.9, "r²SCAN+rVV10": -9.9, "PBEsol": -8.3, "RPBE": -11.1}, "400 °C": {"r²SCAN": -6.6, "r²SCAN+rVV10": -6.6, "PBEsol": -5.6, "RPBE": -7.2}, "800 °C": {"r²SCAN": -5.0, "r²SCAN+rVV10": -4.9, "PBEsol": -4.4, "RPBE": -5.3}}}, "r²SCAN's lowest form": {"form": "The guest lies 1.71 Å from the nearest site, which is one of Pt.", "guest's nearest atoms' distances, Å": {"Pt": [1.8, 1.8, 1.8, 1.8]}, "guest's Bader charge, e": -0.03, "guest's Bader volume, Å³": 2.1, "quanta of the guest's vibrations, meV": [122, 122, 122], "relaxation volume, Å³": 4.4, "strain energy of the fixed cell, eV": 0.01, "atoms around the guest (x y z from it, Å)": "Pt -1.04 -1.04 1.04; Pt 1.04 -1.04 -1.04; Pt -1.04 1.04 -1.04; Pt 1.04 1.04 1.04; Pt -0.99 -2.97 -0.99; Pt 0.99 -2.97 0.99; Pt -2.97 -0.99 -0.99; Pt -0.99 -0.99 -2.97; Pt 0.99 -0.99 2.97; Pt 2.97 -0.99 0.99; Pt -2.97 0.99 0.99; Pt -0.99 0.99 2.97; Pt 0.99 0.99 -2.97; Pt 2.97 0.99 -0.99; Pt -0.99 2.97 0.99; Pt 0.99 2.97 -0.99"}, "other low forms": [{"static energy over that form, eV": {"r²SCAN": 0.09, "r²SCAN+rVV10": 0.08, "PBEsol": 0.0, "RPBE": 0.04}, "in r²SCAN": {"form": "The guest lies 1.71 Å from the nearest site, which is one of Pt.", "guest's nearest atoms' distances, Å": {"Pt": [1.78, 1.78, 1.78]}, "guest's Bader charge, e": 0.04, "guest's Bader volume, Å³": 2.1, "quanta of the guest's vibrations, meV": [75, 114, 114], "relaxation volume, Å³": 3.9, "strain energy of the fixed cell, eV": 0.01, "atoms around the guest (x y z from it, Å)": "Pt 0.34 -1.71 0.34; Pt -1.71 0.34 0.34; Pt 0.34 0.34 -1.71; Pt 0.33 0.33 2.32; Pt 2.32 0.33 0.33; Pt 0.33 2.32 0.33; Pt -1.66 -1.66 -1.66; Pt -1.66 -1.66 2.30; Pt 2.30 -1.66 -1.66; Pt -1.66 2.30 -1.66"}}]}, "at a vacancy": {"lone vacancy's formation energy, eV": {"r²SCAN": 0.59, "r²SCAN+rVV10": 0.74, "PBEsol": 0.83, "RPBE": 0.54}, "solution energy, with the making of the vacancy, eV": {"from H₂ gas": {"static": {"r²SCAN": 0.57, "r²SCAN+rVV10": 0.69, "PBEsol": 0.67, "RPBE": 0.67}, "with zero-point energies": {"r²SCAN": 0.61, "r²SCAN+rVV10": 0.72, "PBEsol": 0.71, "RPBE": 0.71}}}, "binding energy, eV": {"static": {"r²SCAN": 0.54, "r²SCAN+rVV10": 0.57, "PBEsol": 0.62, "RPBE": 0.5}, "with zero-point energies": {"r²SCAN": 0.55, "r²SCAN+rVV10": 0.59, "PBEsol": 0.6, "RPBE": 0.51}}, "agreement": "r²SCAN, r²SCAN+rVV10, PBEsol and RPBE put the static binding energy from 0.50 to 0.62 eV, a spread of 22% of r²SCAN's value.", "log₁₀ of the vacancies per host atom that would trap half of the guests": {"100 °C": {"r²SCAN": -7.8, "r²SCAN+rVV10": -8.2, "PBEsol": -8.0, "RPBE": -6.8}, "400 °C": {"r²SCAN": -4.3, "r²SCAN+rVV10": -4.5, "PBEsol": -4.4, "RPBE": -3.7}, "800 °C": {"r²SCAN": -2.6, "r²SCAN+rVV10": -2.8, "PBEsol": -2.7, "RPBE": -2.3}}, "log₁₀ of the solubility in this form, with vacancies in equilibrium": {"under H₂": {"100 °C": {"r²SCAN": -10.1, "r²SCAN+rVV10": -11.6, "PBEsol": -11.5, "RPBE": -11.5}, "400 °C": {"r²SCAN": -6.7, "r²SCAN+rVV10": -7.6, "PBEsol": -7.5, "RPBE": -7.5}, "800 °C": {"r²SCAN": -5.1, "r²SCAN+rVV10": -5.6, "PBEsol": -5.6, "RPBE": -5.6}}}, "in r²SCAN": {"form": "The guest lies 1.43 Å from the nearest site, which is one of Pt. Site with no atom of its own within 0.7 Å: Pt (1.4 Å from the guest).", "guest's nearest atoms' distances, Å": {"Pt": [1.81, 1.81, 1.81]}, "guest's Bader charge, e": 0.02, "guest's Bader volume, Å³": 3.3, "quanta of the guest's vibrations, meV": [101, 101, 140], "relaxation volume, Å³": -3.9, "strain energy of the fixed cell, eV": 0.01, "atoms around the guest (x y z from it, Å)": "Pt -1.12 -0.87 -1.12; Pt 0.87 1.12 -1.12; Pt -1.12 1.12 0.87; Pt 2.77 -0.83 -1.11; Pt -1.11 -0.83 2.77; Pt 0.83 1.11 2.77; Pt 2.77 1.11 0.83; Pt 0.83 -2.77 -1.11; Pt -1.11 -2.77 0.83; Pt 0.84 -0.84 -3.12; Pt -3.12 -0.84 0.84; Pt 0.84 3.12 0.84; Pt -3.10 1.13 -1.13; Pt -1.13 1.13 -3.10; Pt -1.13 3.10 -1.13"}}}, "run_times": ["a perfect crystal, relaxed in r²SCAN in VASP, 3 runs (1 atoms): 50 to 105 s each on 32 vCPUs (AMD EPYC).", "a perfect crystal, relaxed in PBEsol in VASP, 2 runs (1 atoms): 38 to 56 s each on 32 vCPUs (AMD EPYC).", "a perfect crystal, relaxed in RPBE in VASP, 2 runs (1 atoms): 44 to 72 s each on 32 vCPUs (AMD EPYC).", "a perfect crystal, relaxed in r²SCAN+rVV10 in VASP, 2 runs (1 atoms): 81 to 87 s each on 32 vCPUs (AMD EPYC).", "a reference gas, relaxed in r²SCAN in VASP, with its vibrations (2 atoms): 197 s on 16 vCPUs (AMD EPYC).", "a reference gas, relaxed in PBEsol in VASP, with its vibrations (2 atoms): 195 s on 16 vCPUs (AMD EPYC).", "a reference gas, relaxed in RPBE in VASP, with its vibrations (2 atoms): 90 s on 16 vCPUs (AMD EPYC).", "a reference gas, relaxed in r²SCAN+rVV10 in VASP, with its vibrations (2 atoms): 550 s on 16 vCPUs (AMD EPYC).", "single points in r²SCAN and r²SCAN+rVV10 in VASP, with Bader charges by critic2, and r²SCAN's levels on the fine mesh, 7 runs (107 to 109 atoms): 2,231 to 4,334 s each on 32 vCPUs (AMD EPYC, Intel Xeon).", "a PBEsol single point in VASP, on the coarse mesh, 7 runs (107 to 109 atoms): 610 to 1,085 s each on 16 vCPUs (AMD EPYC, Intel Xeon).", "a RPBE single point in VASP, on the coarse mesh, 7 runs (107 to 109 atoms): 685 to 1,204 s each on 16 vCPUs (AMD EPYC, Intel Xeon).", "a search for forms and paths with the learned potential PET-OMat-S 1.0, which only proposes structures (109 atoms): 654 s on 8 vCPUs (AMD EPYC).", "a search for forms and paths with the learned potential PET-MAD-S 1.6, which only proposes structures (109 atoms): 1,677 s on 8 vCPUs (AMD EPYC).", "the choice of the next runs, with any further paths from the learned potential PET-OMat-S 1.0, 4 runs: 2 to 3 s each on 4 vCPUs (AMD EPYC).", "a r²SCAN single point in VASP, to screen a proposed structure, 8 runs (107 to 109 atoms): 710 to 1,467 s each on 16 vCPUs (AMD EPYC, Intel Xeon).", "a r²SCAN relaxation in VASP, with the guest's force constants, 3 runs (108 to 109 atoms): 1,292 to 3,006 s each on 32 vCPUs (AMD EPYC, Intel Xeon).", "a r²SCAN search for a saddle in VASP, with the guest's force constants and a descent to its ends, 2 runs (109 atoms): 4,056 to 4,090 s each on 32 vCPUs (Intel Xeon).", "PBEsol single points in VASP, with and without spin, 3 runs (108 to 109 atoms): 2,052 to 2,919 s each on 16 vCPUs (AMD EPYC, Intel Xeon).", "a search for single sites' forms with the learned potential PET-MAD-S 1.6, which only proposes structures (107 atoms): 310 s on 4 vCPUs (AMD EPYC).", "a search for single sites' forms with the learned potential PET-OMat-S 1.0, which only proposes structures (107 atoms): 157 s on 4 vCPUs (AMD EPYC).", "a r²SCAN relaxation in VASP (107 atoms): 834 s on 32 vCPUs (Intel Xeon).", "a search for the guest's forms at a vacancy with the learned potential PET-OMat-S 1.0, which only proposes structures (108 atoms): 109 s on 8 vCPUs (Intel Xeon).", "a search for the guest's forms at a vacancy with the learned potential PET-MAD-S 1.6, which only proposes structures (108 atoms): 337 s on 8 vCPUs (AMD EPYC)."]}